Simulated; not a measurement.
{"material": "I4/mmm HfH₂(112) on Ia-3 In₂O₃(100)", "family": "metals on semiconductors and insulators", "design": {"substrate": "In2O3", "film": "HfH2", "fit": 1}, "method": "One abrupt interface between two stoichiometric slabs in vacuum, at 0 K, with the film strained to the substrate. Indices are on the axes of each space group's standard setting. Each crystal was relaxed beforehand in r²SCAN+rVV10 in VASP. The learned potential PET-MAD ranked its faces and endings, and with D3 chose the arrangement, and but for magnetic metals and some other magnets set the film's thinning and inner displacements and each slab's far face, which DFT holds as they are. r²SCAN+rVV10 in our DFT code (PAW, 480 eV, dipole correction) relaxed up to 6 Å on each side of the interface, and the same atoms of each slab alone, for up to three pairs of endings. The values are those of the pair with the highest work of separation less the cost of its two cuts, which is the potential's less what the bare slabs gain in DFT. That pair's bare substrate is then looked up in a table, made once beforehand, of the slabs that this library's calculations relaxed for the same cut of that face. The lowest in the same cell and on the same k-mesh is taken, unless one on another mesh, or in a smaller cell that tiles this one, is clearly lower. Any with more paired anions is passed over. The table's slab is run as it stands, in this cell and on this k-mesh, and here it's 0.41 J/m² lower than the search's own. So the work of separation, the substrate's bare levels and the dipole are that slab's. The bare film is the search's own, and may not be its lowest. The field that carries the joined cell's band edges to the interface is still fitted with the search's own slab. Band edges are those of the unstrained bulk crystals in HSE06, plus any spin–orbit shift, lined up by the atoms' potentials in each slab's middle, and followed to the interface along any field there. The spin–orbit shifts of In₂O₃ are from r²SCAN in VASP.", "check_against_measurements": {"summary": "The barriers were compared with published measurements on 249 pairs, whatever face was measured and with a pair's two barriers related by its measured gap, and were 0.45 eV off for electrons and 0.53 for holes (root mean square), with the largest misses on wide gaps. Their differences between two substrates under one metal beat predicting none, though for electrons only narrowly without the gaps of over 5 eV, but those between two metals on one substrate didn't: they were 0.44 eV off against 0.38, though 70% of those measured at 0.2 eV or more had the right sign. The works were compared with those of 62 pairs, mostly from liquid drops on ceramics or glass and then raised by 28% (the median by which the solid metals' calculated surface energies exceed their liquids' measured surface tensions), and were 0.76 J/m² too high on average, most of all on nitrides, SiC and diamond, and their differences were worse than predicting none (1.04 against 0.54 J/m²). The dipole is unchecked. Where two metals' barriers were calculated to differ by 0.65 eV or more, the measured difference was typically a third of that, so a ranking of metals is the calculation's, and may not hold in real contacts. The 25 electron barriers that were calculated at 0.6 eV or less, with 1.5 eV or more for holes, were 0.5 eV too low on average. About a fifth of the library was added after this comparison: most of its magnets, ordered alloys and semimetals, every crystal of over 24 atoms, and those with Pr, Nd or a noble gas. Eleven electron barriers with those metals, seven of them Cr's, were then 0.77 eV off, or 0.43 without Cr on BN, which was 2.2 eV too low. Three more were stopped unfinished.", "properties": {"electron barrier": {"bar": "missed, with an error in a change of substrate of 0.63 eV, against a bar of 0.40 and 1.31 for predicting no change", "least_change_taken_as_resolved": "0.65 eV"}, "hole barrier": {"bar": "missed, with an error in a change of substrate of 0.80 eV, against a bar of 0.40 and 1.71 for predicting no change", "least_change_taken_as_resolved": "0.8 eV"}}, "failed": {"a barrier's change between two metals on one substrate": "an error of 0.44 eV, against a bar of 0.40 and 0.38 for predicting no change", "work of separation": "an error in a change of 1.04 J/m², against a bar of 0.45 and 0.54 for predicting no change"}}, "known_limit": "Against measurements of liquid metals on crystals with a gap, this method's works of separation did worse than predicting no change. They are those of ideal, clean faces, and can be many times the measured ones, above all on diamond, SiC and nitrides.", "warnings": ["Only those faces of In₂O₃ that have small cells were tried, so it may have one of lower energy.", "Nothing tests how far the two crystals would react in time, or whether this interface could be grown. Other faces, endings or oxygen contents can give very different values."], "caution": "Some of these results are doubtful; see the notes after them.", "substrate": {"formula": "In2O3", "space_group": "Ia-3", "lattice_lengths_A": [10.15, 10.15, 10.15], "face": "(100)", "cells_in_the_ending": 1, "outer_planes_before_relaxing": "O, In₂ at 1.2 Å, In₂ at 1.5 Å, O₇ at 2.4 Å (the cut goes through a plane of O₈, and leaves it partly filled, with O)", "on_the_relaxed_bare_face": "each element's outermost atom lies at a depth of 0.0 Å for O and 1.2 Å for In", "hse06_gap_eV": 2.6, "r2scan_rvv10_gap_without_spin_orbit_coupling_eV": 1.61, "spin_orbit_coupling_included": true, "bare_ionisation_energy_eV": 8.23, "bare_electron_affinity_eV": 5.63}, "film": {"formula": "HfH2", "space_group": "I4/mmm", "lattice_lengths_A": [3.45, 3.45, 4.309], "face": "(112)", "cells_in_the_ending": 1, "outer_planes_before_relaxing": "HfH₂, HfH₂ at 1.6 Å", "on_the_relaxed_bare_face": "each element's outermost atom lies at a depth of 0.0 Å for H and 0.4 Å for Hf", "note": "The lattice lengths are the unstrained crystal's, and the bare levels the strained film's.", "bare_work_function_eV": 3.47}, "fit": "6 cells of HfH₂(112) on 1 of In₂O₃(100), with [11-1] along [001], in 103.0 Å² and 286 atoms; the film is strained by +4.0% and +4.0% in the plane and −4.1% along its normal", "values": {"electron_barrier_eV": -0.73, "hole_barrier_eV": 3.33, "work_of_separation_J_per_m2": 2.86, "shortest_distance_across_A": 1.91, "interface_dipole_eV": -1.43}, "standard_errors": {"electron_barrier_eV": 0.73, "hole_barrier_eV": 0.73, "interface_dipole_eV": 0.73}, "definitions": {"electron_barrier_eV": "The substrate's conduction edge less the Fermi level.", "hole_barrier_eV": "The Fermi level less the substrate's valence edge.", "work_of_separation_J_per_m2": "The energy to part the interface into two relaxed slabs, with the film still strained.", "shortest_distance_across_A": "The shortest distance between an atom of the substrate and one of the film.", "interface_dipole_eV": "How far joining raises the film's levels against the substrate's, from where a common vacuum level puts them.", "standard_errors": "Rough allowances for tied endings, a field in a slab, charge in r²SCAN's bands or a semimetal's gap on the k-mesh. They aren't statistical, and leave out the method's own error."}, "search": ["the learned potential PET-MAD, with D3's dispersion, relaxed 48 placings of 2 pairs of endings, and has a work of separation of 3.29 J/m² for this one, against its own bare slabs", "In₂O₃ ends, before relaxing and in one cell of its face, in O, In₂ at 1.2 Å, In₂ at 1.5 Å, O₇ at 2.4 Å (the cut goes through a plane of O₈, and leaves it partly filled, with O)", "HfH₂ ends, before relaxing and in one cell of its face, in HfH₂, HfH₂ at 1.6 Å"], "other_endings": ["with In₂O₃ ending in O₂, In₂ at 1.2 Å, In₂ at 1.5 Å, O₆ at 2.3 Å (the cut goes through a plane of O₈, and leaves it partly filled, with O₂), the search's own cells rank 1.41 J/m² behind in the same DFT, and that pair was taken no further"], "bonding": "shortest distance across 1.91 Å (Hf–O, the film's atom first); contacts within 1.17 times their covalent radii and 0.7 Å of both atoms' shortest: Hf–O 12.6 per nm² at 1.91–2.38 Å, Hf–In 3.9 per nm² at 2.78–2.90 Å", "structure": {"cell_A": [[10.15, 0.0, 0.0], [0.0, 10.15, 0.0], [0.0, 0.0, 46.08]], "symbols": "O In In In In O O O O O O O O O O O In In In In In In In In O O O O O O O O O O O O In In In In In In In In O O O O O O O O O O O O In In In In In In In In O O O O O O O O O O O O In In In In In In In In O O O O O O O O O O O O In In In In In In In In O O O O O O O O O O O O In In In In In In In In O O O O O O O O O O O O In In In In In In In In O O O O O O O O O O O In In In In O Hf H H Hf H H Hf H H Hf H H Hf H H Hf H H Hf H H Hf H H Hf H H Hf H H Hf H H Hf H H Hf H H Hf H H Hf H H Hf H H Hf H H Hf H H Hf H H Hf H H Hf H H Hf H H Hf H H Hf H H Hf H H Hf H H Hf H H Hf H H Hf H H Hf H H Hf H H Hf H H Hf H H Hf H H Hf H H Hf H H Hf H H Hf H H Hf H H Hf H H Hf H H Hf H H", "substrate_atoms": 160, "positions_from_the_learned_potential_A": [[9.06, 6.18, 6.91], [4.91, 7.55, 8.44], [9.81, 7.58, 8.12], [2.46, 0.05, 8.65], [8.01, 5.12, 8.33], [1.59, 8.31, 8.56], [9.25, 3.57, 9.13], [6.76, 7.0, 8.67], [3.76, 1.6, 9.02], [3.71, 6.11, 9.22], [8.89, 9.05, 9.21], [6.85, 0.97, 9.21], [6.5, 4.15, 9.4], [1.1, 1.17, 9.66], [9.12, 6.37, 9.79], [4.01, 9.01, 9.52], [7.69, 7.78, 10.51], [7.72, 2.53, 10.24], [2.57, 2.4, 10.58], [2.56, 7.49, 10.47], [5.23, 0.53, 10.35], [10.04, 4.73, 10.66], [10.08, 9.92, 10.64], [5.19, 5.23, 10.55], [9.01, 1.28, 11.53], [3.97, 3.8, 11.45], [6.16, 8.99, 11.43], [1.17, 6.22, 11.47], [3.58, 1.02, 11.83], [1.59, 8.98, 11.72], [6.66, 6.25, 11.77], [8.54, 3.94, 11.9], [3.91, 6.59, 11.92], [6.3, 1.67, 11.89], [8.94, 8.68, 12.05], [1.24, 3.5, 11.83], [2.58, 5.07, 12.7], [7.54, 0.09, 12.7], [9.78, 2.54, 13.05], [0.34, 7.61, 13.03], [5.43, 7.64, 13.0], [4.77, 2.49, 13.05], [7.59, 5.09, 13.37], [2.55, 10.12, 13.36], [6.28, 3.51, 14.13], [3.87, 8.58, 14.13], [1.2, 1.57, 14.13], [8.95, 6.64, 14.13], [6.64, 9.04, 14.22], [8.58, 1.11, 14.22], [3.51, 3.96, 14.22], [1.57, 6.19, 14.22], [1.11, 8.95, 14.59], [6.19, 6.28, 14.59], [3.96, 1.2, 14.59], [9.04, 3.87, 14.59], [2.54, 2.54, 15.56], [2.54, 7.61, 15.56], [7.61, 7.61, 15.56], [7.61, 2.54, 15.56], [0.0, 5.42, 15.56], [5.08, 9.81, 15.56], [5.08, 4.73, 15.56], [0.0, 0.34, 15.56], [3.96, 6.28, 16.53], [9.04, 8.95, 16.53], [1.11, 3.87, 16.53], [6.19, 1.2, 16.53], [8.58, 6.19, 16.9], [6.64, 3.96, 16.9], [1.57, 1.11, 16.9], [3.51, 9.04, 16.9], [8.95, 1.57, 16.99], [1.2, 6.64, 16.99], [3.87, 3.51, 16.99], [6.28, 8.58, 16.99], [7.61, 0.0, 17.76], [2.54, 5.08, 17.76], [4.73, 7.61, 18.1], [5.42, 2.54, 18.1], [0.34, 2.54, 18.1], [9.81, 7.61, 18.1], [2.54, 0.0, 18.44], [7.61, 5.08, 18.44], [1.2, 8.58, 19.21], [8.95, 3.51, 19.21], [6.28, 6.64, 19.21], [3.87, 1.57, 19.21], [1.57, 3.96, 19.3], [3.51, 6.19, 19.3], [8.58, 9.04, 19.3], [6.64, 1.11, 19.3], [6.19, 3.87, 19.66], [1.11, 1.2, 19.66], [9.04, 6.28, 19.66], [3.96, 8.95, 19.66], [7.61, 7.61, 20.63], [7.61, 2.54, 20.63], [2.54, 2.54, 20.63], [2.54, 7.61, 20.63], [5.08, 0.34, 20.63], [0.0, 4.73, 20.63], [0.0, 9.81, 20.63], [5.08, 5.42, 20.63], [9.04, 1.2, 21.6], [3.96, 3.87, 21.6], [6.19, 8.95, 21.6], [1.11, 6.28, 21.6], [3.51, 1.11, 21.97], [1.57, 9.04, 21.97], [6.64, 6.19, 21.97], [8.58, 3.96, 21.97], [3.87, 6.64, 22.06], [6.28, 1.57, 22.06], [8.95, 8.58, 22.06], [1.2, 3.51, 22.06], [2.51, 5.1, 22.79], [7.61, 10.15, 22.8], [9.83, 2.52, 23.11], [0.33, 7.59, 23.15], [5.42, 7.61, 23.12], [4.74, 2.57, 23.1], [7.66, 5.11, 23.45], [2.54, 10.14, 23.46], [6.31, 3.56, 24.2], [3.85, 8.56, 24.31], [1.18, 1.51, 24.31], [8.92, 6.66, 24.29], [6.66, 9.0, 24.4], [8.61, 1.12, 24.4], [3.49, 4.03, 24.29], [1.56, 6.14, 24.56], [1.13, 8.9, 24.73], [6.16, 6.36, 24.77], [3.92, 1.25, 24.71], [9.18, 3.85, 24.7], [2.45, 2.62, 25.54], [2.54, 7.64, 25.77], [7.65, 7.59, 25.76], [7.69, 2.63, 25.58], [10.09, 5.44, 25.84], [5.11, 9.9, 25.49], [5.09, 4.8, 25.57], [10.08, 0.16, 25.62], [3.96, 6.24, 27.0], [8.73, 9.13, 26.68], [1.34, 3.75, 27.09], [6.46, 1.04, 26.46], [6.67, 4.02, 26.88], [1.05, 1.01, 27.17], [4.0, 9.04, 27.07], [8.83, 2.52, 27.82], [1.41, 7.45, 27.54], [3.99, 3.38, 26.72], [6.43, 7.72, 27.81], [7.63, 0.02, 28.14], [3.04, 4.63, 28.23], [5.5, 2.42, 27.77], [8.26, 5.14, 28.02], [0.87, 5.32, 29.55], [7.39, 7.6, 38.74], [5.7, 6.44, 39.17], [5.69, 3.68, 39.17], [5.7, 5.06, 37.62], [7.4, 3.94, 37.44], [7.4, 6.18, 37.44], [7.43, 7.6, 35.91], [5.74, 6.34, 35.96], [5.75, 3.79, 35.96], [5.84, 5.06, 34.39], [7.53, 3.84, 34.39], [7.53, 6.28, 34.39], [7.59, 7.58, 32.85], [5.88, 6.41, 32.86], [5.91, 3.73, 32.87], [5.87, 5.1, 31.31], [7.62, 3.85, 31.29], [7.57, 6.26, 31.27], [7.43, 7.54, 29.74], [5.83, 6.34, 29.73], [5.85, 3.63, 29.96], [7.39, 2.52, 38.74], [5.7, 1.37, 39.17], [5.69, 8.75, 39.17], [5.7, 10.14, 37.62], [7.4, 9.02, 37.44], [7.4, 1.11, 37.44], [7.43, 2.52, 35.91], [5.74, 1.26, 35.96], [5.75, 8.86, 35.96], [5.84, 10.14, 34.39], [7.53, 8.92, 34.39], [7.53, 1.21, 34.39], [7.64, 2.53, 32.87], [5.91, 1.3, 32.83], [5.88, 8.78, 32.85], [5.85, 10.05, 31.24], [7.61, 8.86, 31.25], [7.67, 1.19, 31.31], [7.75, 2.51, 29.8], [5.88, 1.47, 30.11], [5.7, 8.63, 29.87], [4.0, 7.6, 38.74], [2.31, 6.44, 39.17], [2.31, 3.68, 39.17], [2.32, 5.06, 37.62], [4.01, 3.94, 37.44], [4.01, 6.18, 37.44], [4.04, 7.6, 35.91], [2.36, 6.34, 35.96], [2.36, 3.79, 35.96], [2.45, 5.06, 34.39], [4.15, 3.84, 34.39], [4.15, 6.28, 34.39], [4.17, 7.6, 32.81], [2.49, 6.37, 32.79], [2.5, 3.78, 32.82], [2.47, 5.16, 31.08], [4.19, 3.95, 31.47], [4.21, 6.25, 31.29], [4.49, 7.7, 28.35], [2.87, 6.65, 29.65], [2.32, 3.26, 30.59], [4.0, 2.52, 38.74], [2.31, 1.37, 39.17], [2.31, 8.75, 39.17], [2.32, 10.14, 37.62], [4.01, 9.02, 37.44], [4.01, 1.11, 37.44], [4.04, 2.52, 35.91], [2.36, 1.26, 35.96], [2.36, 8.86, 35.96], [2.45, 10.14, 34.39], [4.15, 8.92, 34.39], [4.15, 1.21, 34.39], [4.18, 2.52, 32.96], [2.48, 1.27, 32.81], [2.49, 8.83, 32.78], [2.49, 10.07, 31.11], [4.17, 8.91, 31.24], [4.16, 1.05, 31.44], [4.13, 2.51, 30.18], [2.6, 1.33, 29.56], [2.55, 8.82, 29.53], [0.62, 7.6, 38.74], [9.08, 6.44, 39.17], [9.08, 3.68, 39.17], [9.09, 5.06, 37.62], [0.63, 3.94, 37.44], [0.63, 6.18, 37.44], [0.66, 7.6, 35.91], [9.13, 6.34, 35.96], [9.13, 3.79, 35.96], [9.22, 5.06, 34.39], [0.76, 3.84, 34.39], [0.76, 6.28, 34.39], [0.81, 7.61, 32.82], [9.27, 6.34, 32.75], [9.26, 3.78, 32.76], [9.36, 5.06, 30.98], [0.81, 4.06, 31.55], [0.85, 6.44, 31.35], [0.96, 7.45, 29.4], [9.22, 6.74, 29.91], [9.55, 3.27, 30.11], [0.62, 2.52, 38.74], [9.08, 1.37, 39.17], [9.08, 8.75, 39.17], [9.09, 10.14, 37.62], [0.63, 9.02, 37.44], [0.63, 1.11, 37.44], [0.66, 2.52, 35.91], [9.13, 1.26, 35.96], [9.13, 8.86, 35.96], [9.22, 10.14, 34.39], [0.76, 8.92, 34.39], [0.76, 1.21, 34.39], [0.81, 2.51, 32.75], [9.3, 1.27, 32.79], [9.27, 8.8, 32.82], [9.35, 10.07, 31.17], [0.83, 8.83, 31.12], [0.83, 1.14, 31.16], [0.58, 2.39, 28.39], [9.32, 1.24, 29.73], [9.29, 8.74, 29.58]], "relaxed_positions_A": [[9.06, 6.18, 6.91], [4.91, 7.55, 8.44], [9.81, 7.58, 8.12], [2.46, 0.05, 8.65], [8.01, 5.12, 8.33], [1.59, 8.31, 8.56], [9.25, 3.57, 9.13], [6.76, 7.0, 8.67], [3.76, 1.6, 9.02], [3.71, 6.11, 9.22], [8.89, 9.05, 9.21], [6.85, 0.97, 9.21], [6.5, 4.15, 9.4], [1.1, 1.17, 9.66], [9.12, 6.37, 9.79], [4.01, 9.01, 9.52], [7.69, 7.78, 10.51], [7.72, 2.53, 10.24], [2.57, 2.4, 10.58], [2.56, 7.49, 10.47], [5.23, 0.53, 10.35], [10.04, 4.73, 10.66], [10.08, 9.92, 10.64], [5.19, 5.23, 10.55], [9.01, 1.28, 11.53], [3.97, 3.8, 11.45], [6.16, 8.99, 11.43], [1.17, 6.22, 11.47], [3.58, 1.02, 11.83], [1.59, 8.98, 11.72], [6.66, 6.25, 11.77], [8.54, 3.94, 11.9], [3.91, 6.59, 11.92], [6.3, 1.67, 11.89], [8.94, 8.68, 12.05], [1.24, 3.5, 11.83], [2.58, 5.07, 12.7], [7.54, 0.09, 12.7], [9.78, 2.54, 13.05], [0.34, 7.61, 13.03], [5.43, 7.64, 13.0], [4.77, 2.49, 13.05], [7.59, 5.09, 13.37], [2.55, 10.12, 13.36], [6.28, 3.51, 14.13], [3.87, 8.58, 14.13], [1.2, 1.57, 14.13], [8.95, 6.64, 14.13], [6.64, 9.04, 14.22], [8.58, 1.11, 14.22], [3.51, 3.96, 14.22], [1.57, 6.19, 14.22], [1.11, 8.95, 14.59], [6.19, 6.28, 14.59], [3.96, 1.2, 14.59], [9.04, 3.87, 14.59], [2.54, 2.54, 15.56], [2.54, 7.61, 15.56], [7.61, 7.61, 15.56], [7.61, 2.54, 15.56], [0.0, 5.42, 15.56], [5.08, 9.81, 15.56], [5.08, 4.73, 15.56], [0.0, 0.34, 15.56], [3.96, 6.28, 16.53], [9.04, 8.95, 16.53], [1.11, 3.87, 16.53], [6.19, 1.2, 16.53], [8.58, 6.19, 16.9], [6.64, 3.96, 16.9], [1.57, 1.11, 16.9], [3.51, 9.04, 16.9], [8.95, 1.57, 16.99], [1.2, 6.64, 16.99], [3.87, 3.51, 16.99], [6.28, 8.58, 16.99], [7.61, 0.0, 17.76], [2.54, 5.08, 17.76], [4.73, 7.61, 18.1], [5.42, 2.54, 18.1], [0.34, 2.54, 18.1], [9.81, 7.61, 18.1], [2.54, 0.0, 18.44], [7.61, 5.08, 18.44], [1.2, 8.58, 19.21], [8.95, 3.51, 19.21], [6.28, 6.64, 19.21], [3.87, 1.57, 19.21], [1.57, 3.96, 19.3], [3.51, 6.19, 19.3], [8.58, 9.04, 19.3], [6.64, 1.11, 19.3], [6.19, 3.87, 19.66], [1.11, 1.2, 19.66], [9.04, 6.28, 19.66], [3.96, 8.95, 19.66], [7.61, 7.61, 20.63], [7.61, 2.54, 20.63], [2.54, 2.54, 20.63], [2.54, 7.61, 20.63], [5.08, 0.34, 20.63], [0.0, 4.73, 20.63], [0.0, 9.81, 20.63], [5.08, 5.42, 20.63], [9.04, 1.2, 21.6], [3.96, 3.87, 21.6], [6.19, 8.95, 21.6], [1.11, 6.28, 21.6], [3.51, 1.11, 21.97], [1.57, 9.04, 21.97], [6.64, 6.19, 21.97], [8.58, 3.96, 21.97], [3.87, 6.64, 22.06], [6.28, 1.57, 22.06], [8.95, 8.58, 22.06], [1.2, 3.51, 22.06], [2.51, 5.11, 22.82], [7.63, 10.15, 22.8], [9.83, 2.53, 23.12], [0.36, 7.62, 23.18], [5.41, 7.6, 23.13], [4.72, 2.56, 23.12], [7.67, 5.12, 23.47], [2.53, 10.15, 23.48], [6.29, 3.58, 24.17], [3.84, 8.54, 24.31], [1.19, 1.54, 24.29], [8.95, 6.66, 24.28], [6.66, 8.98, 24.36], [8.64, 1.11, 24.39], [3.45, 4.01, 24.32], [1.57, 6.19, 24.56], [1.16, 8.94, 24.8], [6.18, 6.34, 24.81], [3.89, 1.26, 24.72], [9.16, 3.87, 24.74], [2.39, 2.61, 25.64], [2.54, 7.64, 25.85], [7.68, 7.64, 25.7], [7.66, 2.6, 25.53], [10.12, 5.48, 25.88], [5.09, 9.89, 25.44], [5.05, 4.78, 25.57], [10.15, 0.27, 25.7], [4.11, 6.3, 27.17], [8.88, 9.06, 26.64], [1.37, 4.07, 27.08], [6.49, 0.99, 26.34], [6.56, 3.91, 26.86], [1.04, 1.44, 27.14], [3.98, 9.06, 27.06], [8.77, 2.9, 27.95], [1.4, 7.16, 27.64], [3.97, 3.37, 26.79], [6.57, 7.94, 27.84], [7.68, -0.16, 28.06], [3.26, 4.67, 28.29], [5.47, 2.21, 27.73], [8.0, 5.03, 27.96], [0.73, 4.81, 29.63], [7.37, 7.2, 38.84], [5.68, 6.04, 39.26], [5.67, 3.28, 39.26], [5.69, 4.66, 37.72], [7.38, 3.54, 37.53], [7.38, 5.78, 37.53], [7.41, 7.2, 36.01], [5.73, 5.94, 36.06], [5.73, 3.39, 36.06], [5.82, 4.66, 34.48], [7.51, 3.44, 34.48], [7.51, 5.88, 34.48], [7.58, 7.21, 32.95], [5.86, 5.98, 32.92], [5.88, 3.36, 32.91], [5.88, 4.72, 31.29], [7.6, 3.51, 31.38], [7.58, 5.88, 31.36], [7.5, 7.17, 29.84], [5.8, 6.12, 29.74], [5.88, 3.24, 29.95], [7.37, 2.12, 38.84], [5.68, 0.97, 39.26], [5.67, 8.36, 39.26], [5.69, 9.74, 37.72], [7.38, 8.62, 37.53], [7.38, 0.71, 37.53], [7.41, 2.12, 36.01], [5.73, 0.86, 36.06], [5.73, 8.46, 36.06], [5.82, 9.74, 34.48], [7.51, 8.52, 34.48], [7.51, 0.81, 34.48], [7.62, 2.14, 32.97], [5.88, 0.93, 32.95], [5.86, 8.38, 32.95], [5.89, 9.7, 31.38], [7.61, 8.55, 31.37], [7.63, 0.76, 31.41], [7.69, 2.05, 29.89], [5.89, 1.04, 30.11], [5.87, 8.39, 29.96], [3.98, 7.2, 38.84], [2.29, 6.04, 39.26], [2.29, 3.28, 39.26], [2.3, 4.66, 37.72], [4.0, 3.54, 37.53], [4.0, 5.78, 37.53], [4.02, 7.2, 36.01], [2.34, 5.94, 36.06], [2.34, 3.39, 36.06], [2.43, 4.66, 34.48], [4.13, 3.44, 34.48], [4.13, 5.88, 34.48], [4.15, 7.17, 32.9], [2.47, 5.93, 32.84], [2.47, 3.37, 32.89], [2.41, 4.65, 31.06], [4.15, 3.54, 31.43], [4.16, 5.8, 31.34], [4.64, 7.85, 28.38], [2.64, 6.24, 29.92], [2.26, 2.92, 30.02], [3.98, 2.12, 38.84], [2.29, 0.97, 39.26], [2.29, 8.36, 39.26], [2.3, 9.74, 37.72], [4.0, 8.62, 37.53], [4.0, 0.71, 37.53], [4.02, 2.12, 36.01], [2.34, 0.86, 36.06], [2.34, 8.46, 36.06], [2.43, 9.74, 34.48], [4.13, 8.52, 34.48], [4.13, 0.81, 34.48], [4.14, 2.14, 32.99], [2.48, 0.84, 32.89], [2.48, 8.41, 32.89], [2.56, 9.65, 31.19], [4.21, 8.47, 31.34], [4.2, 0.68, 31.5], [4.1, 2.07, 30.14], [2.73, 0.76, 29.69], [2.6, 8.37, 29.6], [0.6, 7.2, 38.84], [9.06, 6.04, 39.26], [9.06, 3.28, 39.26], [9.07, 4.66, 37.72], [0.61, 3.54, 37.53], [0.61, 5.78, 37.53], [0.64, 7.2, 36.01], [9.11, 5.94, 36.06], [9.11, 3.39, 36.06], [9.2, 4.66, 34.48], [0.74, 3.44, 34.48], [0.74, 5.88, 34.48], [0.82, 7.2, 32.92], [9.25, 5.97, 32.9], [9.27, 3.37, 32.88], [9.35, 4.69, 31.2], [0.81, 3.51, 31.53], [0.79, 6.01, 31.42], [0.93, 7.07, 29.48], [9.22, 6.29, 29.94], [9.37, 3.05, 30.17], [0.6, 2.12, 38.84], [9.06, 0.97, 39.26], [9.06, 8.36, 39.26], [9.07, 9.74, 37.72], [0.61, 8.62, 37.53], [0.61, 0.71, 37.53], [0.64, 2.12, 36.01], [9.11, 0.86, 36.06], [9.11, 8.46, 36.06], [9.2, 9.74, 34.48], [0.74, 8.52, 34.48], [0.74, 0.81, 34.48], [0.83, 2.09, 32.91], [9.28, 0.86, 32.87], [9.27, 8.44, 32.88], [9.35, 9.71, 31.21], [0.85, 8.45, 31.19], [0.88, 0.73, 31.3], [0.51, 2.84, 28.45], [9.4, 1.01, 29.78], [9.29, 8.37, 29.62]], "largest_force_eV_per_A": 0.06}, "notes_on_the_results": {"warnings": ["Alone, the slab of In₂O₃ has states deep in its gap, as a face that isn't fully reconstructed does. Its bare levels, the dipole and the work may therefore be far from a real surface's, and so may the line-up where the crystals hardly bond.", "The Fermi level has reached r²SCAN's own conduction band, whose carriers hold it back, so the barriers are less sure. The edges are read just behind the relaxed atoms.", "A negative barrier's size isn't reliable, since the edges were corrected after the charge had settled, and the k-mesh misses the band's extremum. It means that there is little or no barrier, and that the other is about the gap.", "The joined cell has rearranged, moving an atom of In in In₂O₃ by 3.5 Å and an atom of Hf in HfH₂ by 1.8 Å, and another search could end elsewhere.", "The crystals have begun to react or mix, and the values include that. These atoms have lost at least half of their shortest bonds to their own crystal, and are bonded to the other: 2 O of In₂O₃ (from In to Hf), 1 In of In₂O₃ (from O to Hf) and 2 Hf of HfH₂ (from H to O).", "Alone, the slab of In₂O₃ has rearranged, moving an atom of O by 2.9 Å. Its bare levels are that slab's, and the work is measured against it.", "The method joins the film to the table's slab again only where under 0.5 J/m² of work is left, so this joined cell is the search's own, and may not be the lowest. A lower one would have a higher work, and could have another line-up and dipole.", "The comparison with measurements had each search's own bare slabs and joined cell, so it doesn't test a work that is found this way."]}, "run_times": ["structure search with the learned potential PET-MAD and D3 (286 atoms): 2,152 s on 16 vCPUs (AMD EPYC).", "r²SCAN+rVV10 potentials and edges of a bulk crystal in our DFT code (40 atoms): 42 s on 16 vCPUs (Intel Xeon).", "HSE06 band edges of a bulk crystal in our DFT code (40 atoms): 15 s on 60 vCPUs (AMD EPYC).", "r²SCAN+rVV10 relaxation of a slab in our DFT code, 5 runs (126 to 286 atoms): 80 to 2,155 s each on 16 vCPUs (AMD EPYC, Intel Xeon).", "r²SCAN+rVV10 single point of a slab in our DFT code, 2 runs (286 atoms): 586 to 948 s each on 60 vCPUs (Intel Xeon).", "r²SCAN+rVV10 single point of a slab in our DFT code, 3 runs (126 to 160 atoms): 100 to 361 s each on 16 vCPUs (AMD EPYC, Intel Xeon).", "r²SCAN+rVV10 single point of the table's slab in our DFT code (160 atoms): 214 s on 16 vCPUs (AMD EPYC).", "HSE06 band edges of In₂O₃, at listed points and over the zone, in our DFT code (40 atoms): 23 s on 16 vCPUs (Intel Xeon)."]}